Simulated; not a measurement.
{"title": "Ordered monolayers of R–COOH (R = butyl) on bare Ru(0001)", "method": "Plane-wave PAW DFT in VASP 6.6.1, at 0 K with no vibrations. rev-vdW-DF2 relaxed the structures, and r²SCAN+rVV10, optB88-vdW and BEEF-vdW are single points on those. The three vdW-DFs use VASP's recommended PAW datasets at 500 eV, and r²SCAN+rVV10 harder ones at 600 eV. The single points have real-space projectors, a dipole correction and on a metal a finer mesh of k-points than the relaxations. Smearing is Gaussian, of 0.15 eV on a metal and otherwise 0.03, and energies are extrapolated to none. At each density, rigid molecules with extended chains were packed from random starts, the learned potential PET-MAD-S with D3 relaxed and varied the best of those, and DFT relaxed the lowest few. The free molecule is the lowest of up to four conformers, with its chain extended.", "known_errors": "This kind of calculation missed our marks against measured monolayers, each of which was compared at its measured density, or else at the one with the lowest energy per molecule. For 33 layers the change of work function was off by 0.5 to 0.6 eV (69 to 87%, by the functional), mostly too negative, which is about as poor as guessing one value. Only 8 of those were measured from a clean face, and there rev-vdW-DF2 was off by 0.4 eV (56%). The tilts of 22 were off by 23° (109%), mostly too large. The thicknesses of 13 were off by 18%, and the densities of 18 by 19%, both mostly too small. The energies are unchecked. A second, harder search of 55 random layers found a packing over 0.1 eV lower for 3 of them, by up to 0.3 eV (16%). It moved their changes of work function, which depend strongly on the packing, by about 0.14 eV (12%) on average, and by up to 1.6 eV. Finer k-points moved 16 layers' energies by at most 0.02 eV (0.3% on average). The layer is a perfect crystal with at most three molecules in its cell, on a flat face. So small a cell can space the heads unevenly, which overstates a layer's crowding. A real layer has disordered chains, domains and pinholes, and may rebuild the face, as thiolates do on Cu, Ag and Au by binding adatoms. The search started from the stated form of the head, with acidic protons free to move, so another form may be lower. No barrier to forming the layer, or to its falling apart, was calculated. The energies leave out the entropy that a gas loses on binding, and any solvent, so they don't by themselves say which density forms. ", "face": {"name": "bare Ru(0001)", "made": "The slab was cut from the bulk crystal, with 4 atomic layers. The lowest 2 are held at the bulk's places. It keeps the lattice constants of r²SCAN+rVV10, and was relaxed again in each layer's own cell."}, "molecule": {"formula": "C₅H₁₀O₂", "smiles": "OC(=O)CCCC", "R": "butyl"}, "equation": "R–COOH → RCOO* + ½ H₂", "notation": "* marks what is on the face, and a negative energy is downhill from the clean face and the gas. A tilt is from the face's normal, and the thickness runs from the clean face's highest atom to each molecule's highest, both other than H, and is averaged over the cell's molecules. The change of work function is that of the vacuum level over the face, against that under the slab.", "layers": [{"molecules_per_nm²": 5.29, "area_per_molecule_Å²": 18.9, "molecules_in_the_cell": 1, "k_points": "10×10", "energy_of_the_equation_per_molecule_eV": {"rev-vdW-DF2": -1.56, "r²SCAN+rVV10": -1.74, "optB88-vdW": -1.78, "BEEF-vdW": -1.18}, "energy_per_area_in_rev-vdW-DF2_eV_per_nm²": -8.3, "change_of_work_function_eV": {"rev-vdW-DF2": -1.86, "r²SCAN+rVV10": -1.86, "optB88-vdW": -1.8, "BEEF-vdW": -1.65}, "work_function_of_the_clean_slab_eV": {"rev-vdW-DF2": 5.34, "r²SCAN+rVV10": 5.17, "optB88-vdW": 5.32, "BEEF-vdW": 5.23}, "tilt_of_each_tail_degrees": [31], "thickness_Å": 7.4, "gauche_bonds_within_the_cell's_tails": 0, "each_molecule's_bonds_to_the_face_Å": ["O–Ru 2.09, O–Ru 2.11"], "packings_relaxed_with_the_potential": 53}, {"molecules_per_nm²": 4.54, "area_per_molecule_Å²": 22.0, "molecules_in_the_cell": 2, "k_points": "5×9", "energy_of_the_equation_per_molecule_eV": {"rev-vdW-DF2": -1.72, "r²SCAN+rVV10": -1.9, "optB88-vdW": -1.92, "BEEF-vdW": -1.25}, "energy_per_area_in_rev-vdW-DF2_eV_per_nm²": -7.8, "change_of_work_function_eV": {"rev-vdW-DF2": -1.59, "r²SCAN+rVV10": -1.58, "optB88-vdW": -1.53, "BEEF-vdW": -1.41}, "work_function_of_the_clean_slab_eV": {"rev-vdW-DF2": 5.34, "r²SCAN+rVV10": 5.16, "optB88-vdW": 5.32, "BEEF-vdW": 5.23}, "tilt_of_each_tail_degrees": [35, 68], "thickness_Å": 6.3, "gauche_bonds_within_the_cell's_tails": 0, "each_molecule's_bonds_to_the_face_Å": ["O–Ru 2.08, O–Ru 2.10", "O–Ru 2.09, O–Ru 2.10"], "packings_relaxed_with_the_potential": 80, "DFT's_other_packings_above_it_eV_per_molecule": [0.09, 0.1]}, {"molecules_per_nm²": 3.97, "area_per_molecule_Å²": 25.2, "molecules_in_the_cell": 1, "k_points": "8×9", "energy_of_the_equation_per_molecule_eV": {"rev-vdW-DF2": -1.58, "r²SCAN+rVV10": -1.73, "optB88-vdW": -1.78, "BEEF-vdW": -1.24}, "energy_per_area_in_rev-vdW-DF2_eV_per_nm²": -6.3, "change_of_work_function_eV": {"rev-vdW-DF2": -1.64, "r²SCAN+rVV10": -1.66, "optB88-vdW": -1.59, "BEEF-vdW": -1.46}, "work_function_of_the_clean_slab_eV": {"rev-vdW-DF2": 5.35, "r²SCAN+rVV10": 5.17, "optB88-vdW": 5.32, "BEEF-vdW": 5.23}, "tilt_of_each_tail_degrees": [54], "thickness_Å": 6.3, "gauche_bonds_within_the_cell's_tails": 0, "each_molecule's_bonds_to_the_face_Å": ["O–Ru 2.09, O–Ru 2.11"], "packings_relaxed_with_the_potential": 71, "DFT's_other_packings_above_it_eV_per_molecule": [0.03, 0.07]}], "between_the_densities": {"molecules_per_nm²_with_the_lowest_energy_per_molecule": {"rev-vdW-DF2": 4.54, "r²SCAN+rVV10": 4.54, "optB88-vdW": 4.54, "BEEF-vdW": 4.54}, "one_density_is_within_0.05_eV_of_the_lowest_in_every_method": true, "energy_of_each_added_molecule_eV": {"from 3.97 to 4.54 per nm²": {"rev-vdW-DF2": -2.7, "r²SCAN+rVV10": -3.1, "optB88-vdW": -2.9, "BEEF-vdW": -1.3}, "from 4.54 to 5.29 per nm²": {"rev-vdW-DF2": -0.6, "r²SCAN+rVV10": -0.8, "optB88-vdW": -0.9, "BEEF-vdW": -0.7}}, "note": "An added molecule's energy is a small difference between two layers, which magnifies their errors several times."}, "structure_of_one_layer": {"molecules_per_nm²": 4.54, "cell_Å": [[-9.44, 2.336, 0.0], [0.0, -4.671, 0.0], [0.0, 0.0, 36.0]], "atoms_Å": ["Ru -6.74 -0.78 1.00 held", "Ru -5.39 -1.56 3.13 held", "Ru -6.74 -0.78 5.27", "Ru -5.43 -1.54 7.36", "Ru -8.09 1.56 1.00 held", "Ru -6.74 0.78 3.13 held", "Ru -8.09 1.56 5.27", "Ru -6.77 0.76 7.35", "Ru -4.05 -0.78 1.00 held", "Ru -2.70 -1.56 3.13 held", "Ru -4.04 -0.78 5.29", "Ru -2.67 -1.58 7.35", "Ru -5.39 -3.11 1.00 held", "Ru -4.05 0.78 3.13 held", "Ru -5.40 -3.12 5.29", "Ru -4.01 0.79 7.35", "Ru -1.35 -0.78 1.00 held", "Ru 0.00 -1.56 3.13 held", "Ru -1.35 -0.78 5.27", "Ru 0.00 -1.56 7.31", "Ru -2.70 -3.11 1.00 held", "Ru -1.35 -3.89 3.13 held", "Ru -2.70 -3.11 5.27", "Ru -1.30 -3.90 7.30", "Ru 0.00 -3.11 1.00 held", "Ru -8.09 -1.56 3.13 held", "Ru 0.00 -3.12 5.26", "Ru -8.14 -1.57 7.31", "O -5.62 3.29 9.44", "C -6.21 4.26 10.02", "O -6.78 5.24 9.43", "C -6.35 4.23 11.53", "C -5.33 3.37 12.26", "C -5.62 3.28 13.76", "C -4.52 2.54 14.53", "H -7.38 3.86 11.73", "H -6.34 5.27 11.89", "H -5.32 2.36 11.81", "H -4.32 3.78 12.09", "H -5.74 4.29 14.18", "H -6.59 2.77 13.91", "H -4.76 2.46 15.60", "H -4.37 1.52 14.14", "H -3.55 3.07 14.44", "O -2.60 2.83 9.43", "C -3.06 1.78 10.00", "O -3.78 0.89 9.43", "C -2.61 1.50 11.41", "C -1.35 0.62 11.35", "C -0.86 0.17 12.73", "C 0.31 -0.80 12.62", "H -3.40 0.97 11.95", "H -2.39 2.44 11.94", "H -1.57 -0.27 10.73", "H -0.54 1.16 10.82", "H -0.58 1.05 13.34", "H -1.70 -0.32 13.27", "H 0.69 -1.11 13.60", "H 0.02 -1.70 12.05", "H 1.15 -0.34 12.06"]}, "run_times": ["rev-vdW-DF2 relaxation of a molecule in VASP, with the learned potential PET-MAD-S choosing the steps, 2 runs (17 atoms): 191 to 204 s each on 32 vCPUs (AMD EPYC).", "single points of a molecule in VASP, in rev-vdW-DF2, optB88-vdW, BEEF-vdW (17 atoms): 233 s on 32 vCPUs (AMD EPYC).", "single points of a molecule in VASP, in r²SCAN+rVV10 (17 atoms): 247 s on 32 vCPUs (Intel Xeon).", "rev-vdW-DF2 relaxation of a molecule in VASP, with the learned potential PET-MAD-S choosing the steps (2 atoms): 160 s on 8 vCPUs (AMD EPYC).", "single points of a molecule in VASP, in rev-vdW-DF2, optB88-vdW, BEEF-vdW (2 atoms): 206 s on 8 vCPUs (AMD EPYC).", "single points of a molecule in VASP, in r²SCAN+rVV10 (2 atoms): 183 s on 8 vCPUs (AMD EPYC).", "search over packings with the learned potential PET-MAD-S and D3, 2 runs (28 to 32 atoms): 145 to 167 s each on 16 vCPUs (AMD EPYC, Intel Xeon).", "rev-vdW-DF2 relaxation in VASP, with the learned potential PET-MAD-S choosing the steps, 12 runs (12 to 32 atoms): 510 to 2,704 s each on 16 vCPUs (AMD EPYC, Intel Xeon).", "single points in VASP, in rev-vdW-DF2, optB88-vdW, BEEF-vdW, 8 runs (12 to 32 atoms): 2,338 to 7,314 s each on 16 vCPUs (AMD EPYC).", "single points in VASP, in r²SCAN+rVV10, 6 runs (12 to 60 atoms): 1,094 to 9,120 s each on 32 vCPUs (AMD EPYC, Intel Xeon).", "single points in VASP, in rev-vdW-DF2, with spin, 2 runs (28 to 32 atoms): 843 to 1,007 s each on 16 vCPUs (AMD EPYC).", "search over packings with the learned potential PET-MAD-S and D3 (60 atoms): 298 s on 32 vCPUs (Intel Xeon).", "rev-vdW-DF2 relaxation in VASP, with the learned potential PET-MAD-S choosing the steps, 3 runs (60 atoms): 1,527 to 2,205 s each on 32 vCPUs (AMD EPYC, Intel Xeon).", "single points in VASP, in rev-vdW-DF2, optB88-vdW, BEEF-vdW, 2 runs (60 atoms): 3,680 to 3,779 s each on 32 vCPUs (AMD EPYC, Intel Xeon).", "single points in VASP, in rev-vdW-DF2, with spin (60 atoms): 1,811 s on 32 vCPUs (Intel Xeon)."]}